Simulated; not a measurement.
{"subject": "Diffusion of the O interstitial, at charge -2, along the Σ13 (510)[001] symmetric tilt boundary of MgO (rock salt)", "series": ["Interstitials diffusing along the Σ13 (510)[001] symmetric tilt boundary of MgO (rock salt), in which the moving element or its charge changes", "Diffusion of the O interstitial, at charge -2, along grain boundaries of MgO (rock salt), in which the boundary changes"], "method": "Plane-wave PAW r²SCAN in our DFT code, at a cutoff of 540 eV, with no spin–orbit coupling, zero-point energy, tunnelling or entropy. The periodic cell has 292 sites and one defect, 8.4 Å from its images. Its size is fixed, as are the atoms at its second boundary, 16.5 Å away. The perfect crystal's cell has 128 sites, and meshes that are about as dense. A learned potential proposed the defect's forms and the hops between them, some of several atoms at once, within about 4.5 Å of the boundary. An optimiser of ours then relaxed on r²SCAN's forces the forms that might be lowest, and the forms and saddles of the lowest routes, aiming at 0.03 eV/Å, on 3 k-points and with a Gaussian smearing of 0.01 eV. Those runs had no spin. Hops in which atoms pass from site to site in a ring round the cell were left out. Each relaxed hop was traced from end to end, in steps that move no atom by more than about 0.7 Å, so a short one may have no points but its ends and its top. No frequencies were calculated. Each energy is a single point on 3 k-points, with a search for lower electronic states, extrapolated from a smearing of 0.01 eV. In the hybrids that search is the program's lighter one. The other methods are such single points on r²SCAN's deciding structures, on 3 k-points, scaled to their own volume of MgO: HSE06 (510 eV, lengths × 0.9995), DD-PBE0 (510 eV, lengths × 0.9958) and PBEsol (510 eV, lengths × 1.0027). Lengths, charges and moments are r²SCAN's. DD-PBE0 is a dielectric-dependent hybrid, whose share of exact exchange, 0.333, is one over r²SCAN's electronic permittivity of the host. The cell's charge is fixed, on a uniform background, with no correction for its images. Levels are means over the k-points, counted from the perfect crystal's valence edge. One with little share near the defect is the host's. The cell's charge bends the bands, and so shifts them by tenths of an eV or more. A route is a chain of hops that carries the defect on without end, at least partly along the named direction, and its migration barrier is its highest point over that defect's lowest form. Of the host's atoms only O was sent from site to site, so forms and routes with antisites weren't sought, though any that turned up count. They could raise or lower the barrier. The clean boundary has the crystal's composition, and a strongly bound defect may mean that a real one doesn't. Each migration barrier counts from the lowest state in its own cell, so where the boundary binds the mover it can have a higher one than the crystal and still carry more.", "known_errors": "In random cases with a gap, a second search, twice as hard and on another potential, changed the easiest direction's value by 0.14 eV on average (10% of the mean value), and by over 0.1 eV in 2 of 12, and the other direction's by 0.05 eV on average (3% of the mean value), and by over 0.1 eV in 1 of 10. In tests, mostly of metals' grain boundaries, a new search in a cell of about twice the area changed the easiest direction's value by 0.15 eV on average (8% of the mean value), and by over 0.1 eV in 7 of 12, and the other direction's by 0.13 eV on average (6% of the mean value), and by over 0.1 eV in 3 of 11. One ordered boundary or interface at 0 K isn't a real one, which is more disordered and has many routes.", "lab_check": "This sort missed its lab check, of migration barriers in oxides. The mean error of r²SCAN was 2.69 eV for 6 measured activation energies, none in HfO₂ (75% of their size, with all of ours too low). Differences between movers in one oxide were off by 2.33 eV, or 166% of their measured size. A measured one can include the cost of forming the defect, which a migration barrier doesn't.", "clean_boundary": {"method": "r²SCAN", "crystal": "rock salt", "sigma": 13, "disorientation_deg": 22.62, "energy_J_m2": 1.696, "excess_volume_A": 1.26, "work_of_separation_J_m2": 1.1, "roomiest_hole_radius_A": 2.94, "roomiest_hole_radius_in_the_bulk_A": 1.82, "repeat_in_coincidence_cells": 1, "found_by": "A search of 499 trials on interatomic potentials, ranked by the learned PET-MAD, varied the grains' slide, the boundary's number of atoms and its repeat, at the crystal's composition. r²SCAN relaxed the lowest candidates, and this is the lowest of those that ended soundly, or the simplest that ties with it."}, "gap_of_the_perfect_crystal_eV": {"r²SCAN": 5.69, "HSE06": 6.56, "DD-PBE0": 8.27, "PBEsol": 4.62}, "doubts": ["Some of these results are doubtful; see the notes after them."], "in_the_perfect_crystal": [{"defect": "the O interstitial", "searched": {"PET-MAD": {"starts": 64, "forms": 2, "paths": 72}, "r²SCAN": {"forms": 1, "paths": 1, "further_tops_looked_at": 5}}, "forms": [{"form": "A", "O_atom_farthest_off_a_site": {"neighbours_A": {"Mg": [1.83, 1.83, 1.83, 1.83], "O": [2.29, 2.29, 2.29, 2.29]}, "next_atom_beyond_those_A": 3.51, "Voronoi_volume_A3": 7.1, "from_the_nearest_O_site_A": 1.82, "Bader_charge_e": -1.67}, "host_atoms_well_off_their_sites": 1, "levels": {"r²SCAN": {"highest_filled": {"eV": 2.7, "share_near_the_defect": 0.91}, "lowest_empty": {"eV": 6.47, "share_near_the_defect": 0.04}}, "HSE06": {"highest_filled": {"eV": 2.6, "share_near_the_defect": 0.91}, "lowest_empty": {"eV": 7.36, "share_near_the_defect": 0.04}}}, "over_the_lowest_form_eV": {"r²SCAN": 0.0}}], "main_hops": [{"hop": 1, "between_forms": ["A", "A"], "atoms_that_move_A": [["O", 2.2], ["O", 1.75], ["O", 1.75]], "O_at_the_top": {"neighbours_A": {"Mg": [1.82, 1.82, 1.82]}, "next_atom_beyond_those_A": 2.18, "Voronoi_volume_A3": 8.3, "Bader_charge_e": -1.68}, "levels": {"r²SCAN": {"highest_filled": {"eV": 3.2, "share_near_the_defect": 0.98}, "lowest_empty": {"eV": 6.49, "share_near_the_defect": 0.22}}, "HSE06": {"highest_filled": {"eV": 3.14, "share_near_the_defect": 0.98}, "lowest_empty": {"eV": 7.38, "share_near_the_defect": 0.22}}}, "top_over_its_two_ends_eV": {"r²SCAN": [0.34, 0.34]}, "top_over_the_lowest_form_eV": {"r²SCAN": 0.34}}], "lowest_route_in_any_direction": {"hops_in_a_repeat": 1, "repeat_A": 5.94, "highest_hop": 1, "migration_barrier_eV": {"r²SCAN": 0.34, "HSE06": 0.33, "DD-PBE0": 0.34, "PBEsol": 0.32}}}], "at_the_boundary": [{"defect": "the O interstitial", "searched": {"PET-MAD": {"starts": 328, "forms": 81, "paths": 300}, "r²SCAN": {"forms": 25, "paths": 12, "further_tops_looked_at": 23}}, "forms": [{"form": "A", "O_atom_farthest_off_a_site": {"height_A": 0.28, "neighbours_A": {"Mg": [1.96, 1.99, 2.0]}, "next_atom_beyond_those_A": 2.88, "Voronoi_volume_A3": 17.0, "from_the_nearest_O_site_A": 2.69, "Bader_charge_e": -1.69}, "host_atoms_well_off_their_sites": 2, "levels": {"r²SCAN": {"highest_filled": {"eV": 1.73, "share_near_the_defect": 0.92}, "lowest_empty": {"eV": 3.99, "share_near_the_defect": 0.0}}, "HSE06": {"highest_filled": {"eV": 1.75, "share_near_the_defect": 0.92}, "lowest_empty": {"eV": 4.99, "share_near_the_defect": 0.0}}}, "over_the_lowest_form_eV": {"r²SCAN": 0.0}}, {"form": "B", "O_atom_farthest_off_a_site": {"height_A": 0.28, "neighbours_A": {"Mg": [1.96, 1.99, 2.0]}, "next_atom_beyond_those_A": 2.88, "Voronoi_volume_A3": 17.0, "from_the_nearest_O_site_A": 2.69, "Bader_charge_e": -1.69}, "host_atoms_well_off_their_sites": 2, "levels": {"r²SCAN": {"highest_filled": {"eV": 1.75, "share_near_the_defect": 0.92}, "lowest_empty": {"eV": 3.99, "share_near_the_defect": 0.0}}, "HSE06": {"highest_filled": {"eV": 1.77, "share_near_the_defect": 0.92}, "lowest_empty": {"eV": 4.99, "share_near_the_defect": 0.0}}}, "over_the_lowest_form_eV": {"r²SCAN": 0.0}}, {"form": "C", "O_atom_farthest_off_a_site": {"height_A": 0.29, "neighbours_A": {"Mg": [1.96, 1.98, 1.99]}, "next_atom_beyond_those_A": 2.87, "Voronoi_volume_A3": 16.8, "from_the_nearest_O_site_A": 2.71, "Bader_charge_e": -1.68}, "host_atoms_well_off_their_sites": 2, "levels": {"r²SCAN": {"highest_filled": {"eV": 1.75, "share_near_the_defect": 0.92}, "lowest_empty": {"eV": 4.03, "share_near_the_defect": 0.0}}}, "over_the_lowest_form_eV": {"r²SCAN": 0.03}}, {"form": "D", "O_atom_farthest_off_a_site": {"height_A": 0.0, "neighbours_A": {"Mg": [2.01, 2.01, 2.06, 2.06]}, "next_atom_beyond_those_A": 2.61, "Voronoi_volume_A3": 14.1, "from_the_nearest_O_site_A": 2.37, "Bader_charge_e": -1.69}, "host_atoms_well_off_their_sites": 1, "levels": {"r²SCAN": {"highest_filled": {"eV": 1.84, "share_near_the_defect": 0.93}, "lowest_empty": {"eV": 3.99, "share_near_the_defect": 0.0}}}, "over_the_lowest_form_eV": {"r²SCAN": 0.23}}, {"form": "E", "O_atom_farthest_off_a_site": {"height_A": 0.17, "neighbours_A": {"Mg": [1.97, 2.08, 2.08]}, "next_atom_beyond_those_A": 2.62, "Voronoi_volume_A3": 17.5, "from_the_nearest_O_site_A": 2.42, "Bader_charge_e": -1.68}, "host_atoms_well_off_their_sites": 1, "levels": {"r²SCAN": {"highest_filled": {"eV": 2.08, "share_near_the_defect": 0.94}, "lowest_empty": {"eV": 4.02, "share_near_the_defect": 0.0}}}, "over_the_lowest_form_eV": {"r²SCAN": 0.33}}, {"form": "F", "O_atom_farthest_off_a_site": {"height_A": 0.17, "neighbours_A": {"Mg": [1.97, 2.08, 2.08]}, "next_atom_beyond_those_A": 2.62, "Voronoi_volume_A3": 17.5, "from_the_nearest_O_site_A": 2.42, "Bader_charge_e": -1.68}, "host_atoms_well_off_their_sites": 1, "levels": {"r²SCAN": {"highest_filled": {"eV": 2.09, "share_near_the_defect": 0.94}, "lowest_empty": {"eV": 4.02, "share_near_the_defect": 0.0}}}, "over_the_lowest_form_eV": {"r²SCAN": 0.33}}, {"form": "G", "O_atom_farthest_off_a_site": {"height_A": 0.16, "neighbours_A": {"Mg": [1.97, 2.08, 2.08]}, "next_atom_beyond_those_A": 2.62, "Voronoi_volume_A3": 17.5, "from_the_nearest_O_site_A": 2.42, "Bader_charge_e": -1.68}, "host_atoms_well_off_their_sites": 1, "levels": {"r²SCAN": {"highest_filled": {"eV": 2.05, "share_near_the_defect": 0.94}, "lowest_empty": {"eV": 4.0, "share_near_the_defect": 0.0}}}, "over_the_lowest_form_eV": {"r²SCAN": 0.33}}, {"form": "H", "O_atom_farthest_off_a_site": {"height_A": 0.16, "neighbours_A": {"Mg": [1.97, 2.08, 2.08]}, "next_atom_beyond_those_A": 2.62, "Voronoi_volume_A3": 17.5, "from_the_nearest_O_site_A": 2.42, "Bader_charge_e": -1.68}, "host_atoms_well_off_their_sites": 1, "levels": {"r²SCAN": {"highest_filled": {"eV": 2.05, "share_near_the_defect": 0.94}, "lowest_empty": {"eV": 4.0, "share_near_the_defect": 0.0}}}, "over_the_lowest_form_eV": {"r²SCAN": 0.33}}, {"form": "I", "O_atom_farthest_off_a_site": {"height_A": 0.0, "neighbours_A": {"Mg": [2.08, 2.09, 2.27, 2.29]}, "next_atom_beyond_those_A": 2.74, "Voronoi_volume_A3": 16.2, "from_the_nearest_O_site_A": 2.67, "Bader_charge_e": -1.68}, "host_atoms_well_off_their_sites": 1, "levels": {"r²SCAN": {"highest_filled": {"eV": 1.35, "share_near_the_defect": 0.92}, "lowest_empty": {"eV": 4.02, "share_near_the_defect": 0.0}}}, "over_the_lowest_form_eV": {"r²SCAN": 0.38}}, {"form": "J", "O_atom_farthest_off_a_site": {"height_A": 0.2, "neighbours_A": {"Mg": [1.95, 2.07, 2.11]}, "next_atom_beyond_those_A": 2.65, "Voronoi_volume_A3": 18.1, "from_the_nearest_O_site_A": 2.44, "Bader_charge_e": -1.67}, "host_atoms_well_off_their_sites": 1, "levels": {"r²SCAN": {"highest_filled": {"eV": 2.71, "share_near_the_defect": 0.96}, "lowest_empty": {"eV": 4.01, "share_near_the_defect": 0.0}}}, "over_the_lowest_form_eV": {"r²SCAN": 0.7}}, {"form": "K", "O_atom_farthest_off_a_site": {"height_A": 0.0, "neighbours_A": {"Mg": [1.91, 1.91, 2.04, 2.04]}, "next_atom_beyond_those_A": 2.45, "Voronoi_volume_A3": 12.0, "from_the_nearest_O_site_A": 1.93, "Bader_charge_e": -1.69}, "host_atoms_well_off_their_sites": 1, "levels": {"r²SCAN": {"highest_filled": {"eV": 2.81, "share_near_the_defect": 0.93}, "lowest_empty": {"eV": 4.0, "share_near_the_defect": 0.0}}}, "over_the_lowest_form_eV": {"r²SCAN": 1.83}}, {"form": "L", "O_atom_farthest_off_a_site": {"height_A": 0.48, "neighbours_A": {"O": [1.48]}, "next_atom_beyond_those_A": 1.97, "Voronoi_volume_A3": 9.8, "from_the_nearest_O_site_A": 0.96, "Bader_charge_e": -0.87, "moment_muB": -0.0}, "host_atoms_well_off_their_sites": 1, "levels": {"r²SCAN": {"highest_filled": {"eV": 4.5, "share_near_the_defect": 0.15}, "lowest_empty": {"eV": 4.87, "share_near_the_defect": 0.27}, "cell_moment_muB": -0.67}}, "over_the_lowest_form_eV": {"r²SCAN": 5.49}}], "main_hops": [{"hop": 1, "between_forms": ["C", "F"], "atoms_that_move_A": [["O", 1.16]], "O_at_the_top": {"height_A": 0.17, "neighbours_A": {"Mg": [1.94, 1.95]}, "next_atom_beyond_those_A": 2.74, "Voronoi_volume_A3": 18.7, "Bader_charge_e": -1.66}, "levels": {"r²SCAN": {"highest_filled": {"eV": 2.37, "share_near_the_defect": 0.96}, "lowest_empty": {"eV": 4.01, "share_near_the_defect": 0.0}}}, "top_over_its_two_ends_eV": {"r²SCAN": [0.46, 0.16]}, "top_over_the_lowest_form_eV": {"r²SCAN": 0.49}}, {"hop": 2, "between_forms": ["E", "C"], "atoms_that_move_A": [["O", 1.16]], "O_at_the_top": {"height_A": 0.16, "neighbours_A": {"Mg": [1.94, 1.95]}, "next_atom_beyond_those_A": 2.73, "Voronoi_volume_A3": 18.7, "Bader_charge_e": -1.67}, "levels": {"r²SCAN": {"highest_filled": {"eV": 2.38, "share_near_the_defect": 0.96}, "lowest_empty": {"eV": 4.0, "share_near_the_defect": 0.0}}}, "top_over_its_two_ends_eV": {"r²SCAN": [0.16, 0.46]}, "top_over_the_lowest_form_eV": {"r²SCAN": 0.49}}, {"hop": 3, "between_forms": ["B", "H"], "atoms_that_move_A": [["O", 1.14]], "O_at_the_top": {"height_A": 0.16, "neighbours_A": {"Mg": [1.94, 1.95]}, "next_atom_beyond_those_A": 2.73, "Voronoi_volume_A3": 18.6, "Bader_charge_e": -1.67}, "levels": {"r²SCAN": {"highest_filled": {"eV": 2.37, "share_near_the_defect": 0.96}, "lowest_empty": {"eV": 4.02, "share_near_the_defect": 0.0}}, "HSE06": {"highest_filled": {"eV": 2.39, "share_near_the_defect": 0.96}, "lowest_empty": {"eV": 5.01, "share_near_the_defect": 0.0}}}, "top_over_its_two_ends_eV": {"r²SCAN": [0.49, 0.16]}, "top_over_the_lowest_form_eV": {"r²SCAN": 0.49}}, {"hop": 4, "between_forms": ["B", "G"], "atoms_that_move_A": [["O", 1.14]], "O_at_the_top": {"height_A": 0.16, "neighbours_A": {"Mg": [1.94, 1.95]}, "next_atom_beyond_those_A": 2.73, "Voronoi_volume_A3": 18.6, "Bader_charge_e": -1.66}, "levels": {"r²SCAN": {"highest_filled": {"eV": 2.39, "share_near_the_defect": 0.96}, "lowest_empty": {"eV": 4.01, "share_near_the_defect": 0.0}}, "HSE06": {"highest_filled": {"eV": 2.41, "share_near_the_defect": 0.96}, "lowest_empty": {"eV": 5.01, "share_near_the_defect": 0.0}}}, "top_over_its_two_ends_eV": {"r²SCAN": [0.49, 0.16]}, "top_over_the_lowest_form_eV": {"r²SCAN": 0.49}}, {"hop": 5, "between_forms": ["G", "D"], "atoms_that_move_A": [["O", 1.75]], "O_at_the_top": {"height_A": 0.01, "neighbours_A": {"Mg": [1.9, 1.9]}, "next_atom_beyond_those_A": 2.61, "Voronoi_volume_A3": 18.9, "Bader_charge_e": -1.66}, "levels": {"r²SCAN": {"highest_filled": {"eV": 2.94, "share_near_the_defect": 0.96}, "lowest_empty": {"eV": 4.0, "share_near_the_defect": 0.0}}}, "top_over_its_two_ends_eV": {"r²SCAN": [0.49, 0.59]}, "top_over_the_lowest_form_eV": {"r²SCAN": 0.82}}, {"hop": 6, "between_forms": ["K", "D"], "atoms_that_move_A": [["O", 1.83]], "O_at_the_top": {"height_A": 0.01, "neighbours_A": {"Mg": [1.89, 1.89]}, "next_atom_beyond_those_A": 2.44, "Voronoi_volume_A3": 13.7, "Bader_charge_e": -1.68}, "levels": {"r²SCAN": {"highest_filled": {"eV": 3.31, "share_near_the_defect": 0.94}, "lowest_empty": {"eV": 3.99, "share_near_the_defect": 0.0}}}, "top_over_its_two_ends_eV": {"r²SCAN": [0.19, 1.79]}, "top_over_the_lowest_form_eV": {"r²SCAN": 2.02}}, {"hop": 7, "between_forms": ["K", "L"], "atoms_that_move_A": [["O", 1.38]], "O_at_the_top": {"height_A": 0.48, "neighbours_A": {"O": [1.48]}, "next_atom_beyond_those_A": 1.97, "Voronoi_volume_A3": 9.8, "Bader_charge_e": -0.87, "moment_muB": -0.0}, "levels": {"r²SCAN": {"highest_filled": {"eV": 4.5, "share_near_the_defect": 0.15}, "lowest_empty": {"eV": 4.87, "share_near_the_defect": 0.27}, "cell_moment_muB": -0.67}, "HSE06": {"highest_filled": {"eV": 5.27, "share_near_the_defect": 0.14}, "lowest_empty": {"eV": 5.56, "share_near_the_defect": 0.0}, "cell_moment_muB": 1.76}}, "top": "Its higher end, as no barrier was found between the two.", "top_over_its_two_ends_eV": {"r²SCAN": [3.66, 0.0]}, "top_over_the_lowest_form_eV": {"r²SCAN": 5.49}}, {"hop": 8, "between_forms": ["I", "L"], "atoms_that_move_A": [["O", 3.6], ["O", 2.59], ["O", 0.93]], "O_at_the_top": {"height_A": 0.96, "neighbours_A": {"Mg": [1.94, 2.0, 2.07, 2.08, 2.14]}, "next_atom_beyond_those_A": 2.68, "Voronoi_volume_A3": 11.8, "Bader_charge_e": -1.75, "moment_muB": 0.01}, "levels": {"r²SCAN": {"highest_filled": {"eV": 4.5, "share_near_the_defect": 0.53}, "lowest_empty": {"eV": 4.87, "share_near_the_defect": 0.46}, "cell_moment_muB": 0.67}, "HSE06": {"highest_filled": {"eV": 5.27, "share_near_the_defect": 0.52}, "lowest_empty": {"eV": 5.56, "share_near_the_defect": 0.0}, "cell_moment_muB": 1.76}}, "top": "Its higher end, as no barrier was found between the two.", "top_over_its_two_ends_eV": {"r²SCAN": [5.11, 0.0]}, "top_over_the_lowest_form_eV": {"r²SCAN": 5.49}}], "lowest_route_along_[001]": {"hops_in_a_repeat": 6, "repeat_A": {"[001]": 4.2, "[1-50]": 0.0}, "highest_hop": 4, "migration_barrier_eV": {"r²SCAN": 0.49, "HSE06": 0.5, "DD-PBE0": 0.51, "PBEsol": 0.44}}, "lowest_route_along_[1-50]": {"hops_in_a_repeat": 6, "repeat_A": {"[001]": 0.0, "[1-50]": 10.72}, "highest_hop": 8, "migration_barrier_eV": {"r²SCAN": 5.49, "HSE06": 5.33, "DD-PBE0": 5.55, "PBEsol": 4.71}}}], "result": {"in the perfect crystal": {"migration_barrier_eV": {"r²SCAN": 0.34, "HSE06": 0.33, "DD-PBE0": 0.34, "PBEsol": 0.32}}, "along [001]": {"migration_barrier_eV": {"r²SCAN": 0.49, "HSE06": 0.5, "DD-PBE0": 0.51, "PBEsol": 0.44}}, "along [1-50]": {"migration_barrier_eV": {"r²SCAN": 5.49, "HSE06": 5.33, "DD-PBE0": 5.55, "PBEsol": 4.71}}, "easiest_direction_less_the_perfect_crystal_eV": {"r²SCAN": 0.15, "HSE06": 0.17, "DD-PBE0": 0.17, "PBEsol": 0.12}, "agreement": "The methods agree on the sign. In r²SCAN, HSE06, DD-PBE0 and PBEsol the migration barrier is higher along the boundary. They span 0.05 eV, or 29% of the largest. A charged cell gives no segregation energy, so this doesn't say whether the boundary carries more or less than the crystal. A barrier can be higher only because the defect is bound.", "second_code": "On the same structures and the relaxations' k-points, r²SCAN gives the easiest route a migration barrier of 0.49 eV in our DFT code and 0.48 eV in VASP, 1% apart.", "log10_rates": {"about": "The common logarithm of (kT/h) exp(−E/kT), per second, with that migration barrier as E. The prefactor is assumed, and entropies and correlation are left out, so it may be off by a few powers of ten. It's for a defect that is already there.", "at_400_C": {"easiest direction": {"r²SCAN": 9.5, "HSE06": 9.4, "DD-PBE0": 9.3, "PBEsol": 9.9, "spread": 0.6}, "perfect crystal": {"r²SCAN": 10.6, "HSE06": 10.7, "DD-PBE0": 10.6, "PBEsol": 10.8, "spread": 0.2}}, "at_1000_C": {"easiest direction": {"r²SCAN": 11.5, "HSE06": 11.4, "DD-PBE0": 11.4, "PBEsol": 11.7, "spread": 0.3}, "perfect crystal": {"r²SCAN": 12.1, "HSE06": 12.1, "DD-PBE0": 12.1, "PBEsol": 12.2, "spread": 0.1}}}}, "structures": {"of": "the O interstitial, at the boundary, relaxed in r²SCAN", "cell_A": [[8.4075, 0.0, 0.0], [4.2038, 10.7176, 0.0], [-2.1019, -2.0611, 32.6213]], "boundary_at_z_A": 16.31, "symbols": "Mg Mg Mg Mg Mg Mg Mg Mg Mg Mg Mg Mg O O O O O O O O O O O O Mg Mg Mg Mg Mg Mg Mg Mg Mg Mg Mg Mg Mg Mg Mg Mg Mg Mg Mg Mg Mg Mg Mg Mg Mg Mg Mg Mg Mg Mg Mg Mg Mg Mg Mg Mg Mg Mg Mg Mg Mg Mg Mg Mg Mg Mg Mg Mg Mg Mg Mg Mg Mg Mg Mg Mg Mg Mg Mg Mg Mg Mg Mg Mg Mg Mg Mg Mg Mg Mg Mg Mg Mg Mg Mg Mg Mg Mg Mg Mg Mg Mg Mg Mg Mg Mg Mg Mg Mg Mg Mg Mg Mg Mg Mg Mg Mg Mg Mg Mg Mg Mg Mg Mg Mg Mg Mg Mg Mg Mg Mg Mg Mg Mg Mg Mg Mg Mg Mg Mg Mg Mg Mg Mg Mg Mg Mg Mg Mg Mg Mg Mg Mg Mg O O O O O O O O O O O O O O O O O O O O O O O O O O O O O O O O O O O O O O O O O O O O O O O O O O O O O O O O O O O O O O O O O O O O O O O O O O O O O O O O O O O O O O O O O O O O O O O O O O O O O O O O O O O O O O O O O O O O O O O O O O O O O O O O O O O O O O O", "lowest_form_A": [[0.0, 4.77, 0.74], [2.1, 2.75, 0.94], [0.0, 0.73, 1.41], [0.0, -1.33, 30.79], [2.1, 0.68, 31.26], [0.0, 2.71, 31.46], [4.2, 4.77, 0.74], [6.31, 2.75, 0.94], [4.2, 0.73, 1.41], [4.2, -1.33, 30.79], [6.31, 0.68, 31.26], [4.2, 2.71, 31.46], [2.1, 4.81, 0.75], [0.0, 2.74, 0.93], [2.1, 0.73, 1.37], [2.1, -1.33, 30.83], [0.0, 0.68, 31.27], [2.1, 2.74, 31.45], [6.31, 4.81, 0.75], [4.2, 2.74, 0.93], [6.31, 0.73, 1.37], [6.31, -1.33, 30.83], [4.2, 0.68, 31.27], [6.31, 2.74, 31.45], [2.1, 9.45, 1.9], [0.0, 7.48, 2.37], [2.1, 5.4, 2.65], [0.0, 3.23, 3.1], [2.1, 1.2, 3.5], [0.0, 9.88, 3.95], [2.1, 7.81, 4.38], [0.0, 5.73, 4.76], [2.1, 3.67, 5.15], [0.0, 1.61, 5.59], [2.1, 10.27, 6.01], [0.0, 8.2, 6.44], [2.1, 6.13, 6.84], [0.0, 4.08, 7.24], [2.1, 2.01, 7.65], [0.0, -0.06, 8.07], [2.1, 8.59, 8.5], [0.0, 6.53, 8.93], [2.1, 4.48, 9.32], [-0.0, 2.41, 9.71], [2.1, 0.34, 10.13], [-0.0, 8.98, 10.58], [2.09, 6.93, 11.02], [-0.0, 4.85, 11.44], [2.08, 2.8, 11.77], [-0.0, 0.74, 12.17], [2.1, 9.42, 12.64], [-0.0, 7.34, 13.16], [2.08, 5.19, 13.53], [0.0, 3.06, 14.07], [2.09, 1.18, 14.21], [-0.0, -0.83, 14.71], [2.06, 7.88, 15.16], [0.0, 5.22, 15.61], [2.09, 6.02, 17.29], [-0.0, 8.05, 17.32], [2.06, -0.6, 17.8], [0.0, 1.94, 17.51], [2.09, 3.34, 18.84], [-0.0, 5.41, 19.18], [2.1, 7.6, 19.55], [0.0, -1.04, 19.86], [2.04, 0.92, 20.33], [0.0, 2.91, 20.83], [2.1, 5.04, 21.24], [0.0, 7.12, 21.62], [2.11, 9.17, 22.03], [0.0, 0.47, 22.48], [2.1, 2.53, 22.88], [0.0, 4.61, 23.29], [2.1, 6.67, 23.69], [0.0, 8.73, 24.1], [2.11, 0.06, 24.54], [0.0, 2.12, 24.96], [2.1, 4.17, 25.36], [0.0, 6.24, 25.76], [2.1, 8.3, 26.18], [0.0, -0.37, 26.6], [2.1, 1.68, 27.04], [0.0, 3.74, 27.43], [2.1, 5.81, 27.82], [0.0, 7.87, 28.24], [2.1, -0.81, 28.69], [0.0, 1.21, 29.09], [2.1, 3.38, 29.56], [0.0, 5.46, 29.83], [2.1, 7.42, 30.29], [6.31, 9.45, 1.9], [4.2, 7.48, 2.37], [6.31, 5.4, 2.65], [4.2, 3.23, 3.1], [6.31, 1.2, 3.5], [4.2, 9.88, 3.95], [6.31, 7.81, 4.38], [4.2, 5.73, 4.76], [6.3, 3.67, 5.15], [4.2, 1.61, 5.59], [6.31, 10.27, 6.01], [4.2, 8.2, 6.44], [6.31, 6.13, 6.84], [4.2, 4.08, 7.24], [6.3, 2.01, 7.65], [4.2, -0.06, 8.07], [6.31, 8.59, 8.5], [4.2, 6.53, 8.92], [6.31, 4.48, 9.32], [4.2, 2.41, 9.71], [6.3, 0.34, 10.13], [4.2, 8.99, 10.56], [6.32, 6.93, 11.02], [4.2, 4.88, 11.39], [6.33, 2.8, 11.77], [4.2, 0.74, 12.17], [6.31, 9.42, 12.64], [4.2, 7.39, 13.05], [6.33, 5.19, 13.53], [4.2, 3.14, 13.74], [6.32, 1.18, 14.21], [4.2, -0.78, 14.7], [6.35, 7.88, 15.16], [4.2, 5.87, 15.39], [6.32, 6.02, 17.29], [4.2, 8.03, 17.38], [6.35, -0.6, 17.8], [4.2, 1.38, 18.31], [6.32, 3.33, 18.84], [4.2, 5.4, 19.16], [6.31, 7.59, 19.55], [4.2, -1.11, 19.9], [6.37, 0.92, 20.33], [4.2, 2.95, 20.83], [6.31, 5.04, 21.24], [4.2, 7.12, 21.6], [6.3, 9.17, 22.03], [4.2, 0.48, 22.44], [6.31, 2.53, 22.88], [4.2, 4.61, 23.29], [6.3, 6.67, 23.69], [4.2, 8.72, 24.11], [6.3, 0.06, 24.54], [4.2, 2.11, 24.95], [6.3, 4.17, 25.36], [4.2, 6.23, 25.76], [6.31, 8.3, 26.18], [4.2, -0.37, 26.6], [6.3, 1.68, 27.04], [4.2, 3.74, 27.43], [6.31, 5.81, 27.82], [4.2, 7.87, 28.24], [6.31, -0.81, 28.69], [4.2, 1.21, 29.09], [6.31, 3.38, 29.56], [4.2, 5.46, 29.82], [6.31, 7.42, 30.29], [0.0, 9.45, 1.85], [2.1, 7.46, 2.32], [0.0, 5.39, 2.65], [2.1, 3.23, 3.08], [0.0, 1.19, 3.49], [2.1, 9.88, 3.94], [0.0, 7.81, 4.37], [2.1, 5.74, 4.73], [0.0, 3.67, 5.13], [2.1, 1.61, 5.56], [0.0, 10.27, 5.99], [2.1, 8.2, 6.41], [0.0, 6.13, 6.81], [2.1, 4.07, 7.2], [0.0, 2.01, 7.62], [2.1, -0.06, 8.04], [0.0, 8.59, 8.47], [2.1, 6.53, 8.88], [-0.0, 4.47, 9.28], [2.1, 2.41, 9.67], [-0.0, 0.34, 10.09], [2.1, 8.99, 10.52], [-0.0, 6.92, 10.97], [2.1, 4.88, 11.36], [-0.0, 2.79, 11.72], [2.11, 0.73, 12.13], [-0.0, 9.42, 12.6], [2.1, 7.39, 13.03], [-0.0, 5.22, 13.49], [2.15, 3.14, 13.75], [-0.0, 1.08, 14.16], [2.1, -0.8, 14.73], [-0.0, 8.0, 15.18], [2.12, 5.82, 15.39], [0.0, 3.27, 16.03], [2.1, 8.05, 17.42], [0.0, -0.65, 17.69], [2.11, 1.41, 18.23], [0.0, 3.4, 18.91], [2.11, 5.42, 19.2], [-0.0, 7.58, 19.62], [2.09, -1.1, 19.95], [0.0, 0.88, 20.53], [2.11, 2.96, 20.87], [0.0, 5.05, 21.28], [2.1, 7.11, 21.65], [-0.0, 9.16, 22.07], [2.11, 0.48, 22.51], [0.0, 2.55, 22.94], [2.1, 4.61, 23.32], [0.0, 6.67, 23.73], [2.1, 8.72, 24.15], [0.0, 0.06, 24.58], [2.1, 2.12, 24.99], [0.0, 4.17, 25.39], [2.1, 6.23, 25.79], [0.0, 8.29, 26.2], [2.1, -0.37, 26.63], [0.0, 1.69, 27.07], [2.1, 3.74, 27.46], [0.0, 5.82, 27.83], [2.1, 7.87, 28.25], [0.0, -0.82, 28.71], [2.1, 1.21, 29.12], [0.0, 3.37, 29.56], [2.1, 5.44, 29.88], [0.0, 7.41, 30.34], [4.2, 9.45, 1.85], [6.31, 7.46, 2.32], [4.2, 5.39, 2.65], [6.31, 3.23, 3.08], [4.2, 1.19, 3.49], [6.31, 9.88, 3.94], [4.2, 7.81, 4.37], [6.3, 5.74, 4.73], [4.2, 3.67, 5.13], [6.3, 1.61, 5.56], [4.2, 10.27, 5.99], [6.3, 8.2, 6.41], [4.2, 6.13, 6.81], [6.3, 4.07, 7.2], [4.2, 2.01, 7.62], [6.3, -0.06, 8.04], [4.2, 8.59, 8.46], [6.31, 6.53, 8.88], [4.2, 4.48, 9.28], [6.3, 2.41, 9.67], [4.2, 0.34, 10.09], [6.31, 8.99, 10.52], [4.2, 6.93, 10.96], [6.31, 4.88, 11.36], [4.2, 2.8, 11.7], [6.3, 0.73, 12.13], [4.2, 9.4, 12.58], [6.31, 7.39, 13.03], [4.2, 5.24, 13.46], [6.26, 3.14, 13.75], [4.2, 1.18, 14.23], [6.31, -0.8, 14.73], [4.2, 7.9, 15.14], [6.28, 5.82, 15.39], [4.2, 5.99, 17.3], [6.3, 8.05, 17.42], [4.2, -0.63, 17.81], [6.3, 1.41, 18.23], [4.2, 3.35, 18.83], [6.3, 5.42, 19.2], [4.2, 7.59, 19.59], [6.32, -1.1, 19.95], [4.2, 0.91, 20.4], [6.3, 2.96, 20.87], [4.2, 5.04, 21.26], [6.3, 7.11, 21.65], [4.2, 9.14, 22.1], [6.29, 0.48, 22.51], [4.2, 2.54, 22.92], [6.3, 4.61, 23.32], [4.2, 6.66, 23.73], [6.31, 8.72, 24.15], [4.2, 0.06, 24.57], [6.3, 2.12, 24.99], [4.2, 4.17, 25.39], [6.3, 6.23, 25.79], [4.2, 8.29, 26.2], [6.31, -0.37, 26.63], [4.2, 1.69, 27.07], [6.3, 3.74, 27.46], [4.2, 5.81, 27.82], [6.3, 7.87, 28.25], [4.2, -0.82, 28.71], [6.31, 1.21, 29.12], [4.2, 3.37, 29.56], [6.31, 5.44, 29.88], [4.2, 7.41, 30.34], [-0.0, 6.05, 17.34]], "top_of_the_easiest_route_A": [[0.0, 4.77, 0.74], [2.1, 2.75, 0.94], [0.0, 0.73, 1.41], [0.0, -1.33, 30.79], [2.1, 0.68, 31.26], [0.0, 2.71, 31.46], [4.2, 4.77, 0.74], [6.31, 2.75, 0.94], [4.2, 0.73, 1.41], [4.2, -1.33, 30.79], [6.31, 0.68, 31.26], [4.2, 2.71, 31.46], [2.1, 4.81, 0.75], [0.0, 2.74, 0.93], [2.1, 0.73, 1.37], [2.1, -1.33, 30.83], [0.0, 0.68, 31.27], [2.1, 2.74, 31.45], [6.31, 4.81, 0.75], [4.2, 2.74, 0.93], [6.31, 0.73, 1.37], [6.31, -1.33, 30.83], [4.2, 0.68, 31.27], [6.31, 2.74, 31.45], [2.1, 9.47, 1.9], [0.0, 7.51, 2.37], [2.1, 5.43, 2.64], [0.0, 3.26, 3.1], [2.1, 1.24, 3.5], [0.0, 9.92, 3.96], [2.1, 7.86, 4.37], [0.0, 5.79, 4.76], [2.1, 3.73, 5.15], [0.0, 1.67, 5.59], [2.1, 10.33, 6.01], [-0.0, 8.27, 6.43], [2.1, 6.21, 6.83], [0.0, 4.15, 7.24], [2.1, 2.1, 7.65], [0.0, 0.03, 8.07], [2.1, 8.69, 8.49], [0.0, 6.64, 8.91], [2.1, 4.58, 9.32], [0.0, 2.51, 9.72], [2.1, 0.45, 10.15], [0.01, 9.13, 10.57], [2.1, 7.08, 11.0], [-0.0, 5.0, 11.38], [2.11, 2.92, 11.78], [-0.06, 0.88, 12.25], [2.1, 9.63, 12.7], [0.0, 7.54, 13.04], [2.1, 5.35, 13.47], [-0.02, 3.27, 13.76], [2.1, 1.32, 14.26], [-0.04, -0.64, 14.76], [2.1, 8.02, 15.21], [-0.01, 5.98, 15.34], [2.1, 5.92, 17.25], [-0.01, 7.94, 17.45], [2.11, -0.76, 17.92], [-0.01, 1.21, 18.41], [2.1, 3.17, 18.86], [-0.02, 5.23, 19.11], [2.1, 7.43, 19.59], [0.0, -1.25, 20.0], [2.13, 0.79, 20.42], [-0.04, 2.84, 20.82], [2.1, 4.9, 21.23], [-0.01, 6.98, 21.61], [2.1, 9.04, 22.07], [0.01, 0.38, 22.49], [2.1, 2.44, 22.9], [-0.0, 4.5, 23.29], [2.1, 6.56, 23.7], [0.0, 8.62, 24.12], [2.1, -0.03, 24.56], [0.0, 2.04, 24.97], [2.1, 4.09, 25.37], [0.0, 6.16, 25.77], [2.1, 8.22, 26.19], [0.0, -0.44, 26.62], [2.1, 1.63, 27.06], [0.0, 3.69, 27.44], [2.1, 5.76, 27.83], [0.0, 7.83, 28.25], [2.1, -0.85, 28.7], [0.0, 1.17, 29.1], [2.1, 3.35, 29.56], [0.0, 5.43, 29.84], [2.1, 7.4, 30.3], [6.3, 9.47, 1.9], [4.2, 7.51, 2.37], [6.3, 5.43, 2.64], [4.2, 3.26, 3.1], [6.3, 1.24, 3.5], [4.2, 9.92, 3.96], [6.3, 7.86, 4.37], [4.2, 5.79, 4.76], [6.3, 3.73, 5.15], [4.2, 1.67, 5.59], [6.3, 10.33, 6.01], [4.2, 8.27, 6.43], [6.3, 6.21, 6.83], [4.2, 4.15, 7.24], [6.3, 2.1, 7.65], [4.2, 0.03, 8.07], [6.3, 8.69, 8.5], [4.2, 6.64, 8.91], [6.3, 4.58, 9.32], [4.2, 2.51, 9.72], [6.3, 0.44, 10.12], [4.19, 9.13, 10.57], [6.3, 7.07, 10.99], [4.21, 4.99, 11.38], [6.3, 2.88, 11.77], [4.25, 0.88, 12.24], [6.3, 9.57, 12.66], [4.2, 7.54, 13.05], [6.31, 5.35, 13.45], [4.24, 3.27, 13.84], [6.23, 1.69, 14.95], [4.23, -0.65, 14.75], [6.3, 8.02, 15.2], [4.21, 5.96, 15.35], [6.29, 5.79, 17.19], [4.22, 7.94, 17.46], [6.31, -0.78, 17.93], [4.27, 1.3, 18.2], [6.26, 3.11, 18.34], [4.21, 5.23, 19.12], [6.31, 7.42, 19.56], [4.21, -1.22, 19.98], [6.3, 0.8, 20.45], [4.24, 2.82, 20.83], [6.3, 4.87, 21.18], [4.21, 6.97, 21.62], [6.31, 9.04, 22.06], [4.2, 0.38, 22.5], [6.31, 2.44, 22.92], [4.21, 4.5, 23.29], [6.31, 6.56, 23.69], [4.21, 8.62, 24.12], [6.31, -0.03, 24.56], [4.2, 2.04, 24.97], [6.31, 4.1, 25.37], [4.2, 6.16, 25.77], [6.31, 8.22, 26.19], [4.2, -0.44, 26.62], [6.31, 1.63, 27.06], [4.2, 3.69, 27.44], [6.31, 5.76, 27.83], [4.2, 7.83, 28.25], [6.31, -0.85, 28.7], [4.2, 1.17, 29.1], [6.31, 3.35, 29.56], [4.2, 5.43, 29.84], [6.31, 7.4, 30.3], [0.0, 9.47, 1.85], [2.1, 7.49, 2.32], [0.0, 5.42, 2.64], [2.1, 3.26, 3.08], [0.0, 1.23, 3.49], [2.1, 9.92, 3.94], [0.0, 7.86, 4.37], [2.1, 5.79, 4.73], [0.0, 3.73, 5.13], [2.1, 1.67, 5.56], [-0.0, 10.33, 5.99], [2.1, 8.27, 6.4], [0.0, 6.21, 6.8], [2.1, 4.15, 7.21], [0.0, 2.1, 7.62], [2.1, 0.03, 8.04], [-0.0, 8.69, 8.46], [2.1, 6.63, 8.87], [0.0, 4.58, 9.28], [2.1, 2.52, 9.68], [0.01, 0.45, 10.09], [2.1, 9.11, 10.51], [0.0, 7.06, 10.95], [2.1, 5.0, 11.35], [0.01, 2.92, 11.72], [2.09, 0.86, 12.18], [0.0, 9.56, 12.63], [2.1, 7.55, 13.02], [0.01, 5.38, 13.43], [2.1, 3.31, 13.78], [0.02, 1.34, 14.33], [2.1, -0.68, 14.77], [0.0, 8.02, 15.17], [2.1, 5.96, 15.33], [0.0, 5.88, 17.25], [2.1, 7.95, 17.47], [0.02, -0.78, 17.89], [2.11, 1.22, 18.35], [0.02, 3.19, 18.81], [2.09, 5.29, 19.16], [-0.0, 7.44, 19.6], [2.11, -1.25, 20.01], [0.03, 0.77, 20.48], [2.09, 2.84, 20.9], [-0.0, 4.91, 21.25], [2.1, 6.97, 21.66], [-0.0, 9.03, 22.1], [2.1, 0.37, 22.53], [0.0, 2.44, 22.95], [2.1, 4.51, 23.34], [0.0, 6.56, 23.74], [2.1, 8.62, 24.16], [0.0, -0.03, 24.59], [2.1, 2.03, 25.01], [0.0, 4.1, 25.41], [2.1, 6.16, 25.8], [0.0, 8.22, 26.21], [2.1, -0.44, 26.64], [0.0, 1.63, 27.08], [2.1, 3.69, 27.48], [0.0, 5.77, 27.84], [2.1, 7.83, 28.26], [0.0, -0.86, 28.72], [2.1, 1.18, 29.12], [0.0, 3.34, 29.56], [2.1, 5.41, 29.89], [0.0, 7.39, 30.36], [4.2, 9.47, 1.85], [6.3, 7.49, 2.32], [4.2, 5.42, 2.64], [6.3, 3.26, 3.08], [4.2, 1.23, 3.49], [6.3, 9.92, 3.94], [4.2, 7.86, 4.37], [6.3, 5.79, 4.73], [4.2, 3.73, 5.13], [6.3, 1.67, 5.56], [4.2, 10.33, 5.99], [6.3, 8.27, 6.4], [4.2, 6.21, 6.8], [6.3, 4.16, 7.2], [4.2, 2.1, 7.62], [6.3, 0.03, 8.04], [4.2, 8.69, 8.46], [6.3, 6.64, 8.87], [4.2, 4.58, 9.28], [6.3, 2.52, 9.66], [4.19, 0.45, 10.09], [6.3, 9.12, 10.53], [4.2, 7.06, 10.96], [6.31, 5.01, 11.33], [4.2, 2.93, 11.73], [6.3, 0.84, 12.06], [4.19, 9.57, 12.64], [6.3, 7.54, 12.99], [4.2, 5.38, 13.44], [6.32, 3.34, 13.69], [4.17, 1.31, 14.27], [6.3, -0.66, 14.86], [4.2, 8.02, 15.18], [6.31, 6.01, 15.29], [4.19, 5.91, 17.26], [6.31, 7.95, 17.45], [4.21, -0.76, 17.86], [6.34, 1.1, 18.51], [4.15, 3.21, 18.88], [6.3, 5.29, 19.14], [4.21, 7.44, 19.61], [6.31, -1.28, 20.04], [4.2, 0.77, 20.49], [6.31, 2.83, 20.94], [4.2, 4.92, 21.26], [6.31, 6.97, 21.65], [4.21, 9.03, 22.1], [6.31, 0.37, 22.54], [4.2, 2.44, 22.95], [6.31, 4.51, 23.34], [4.2, 6.56, 23.74], [6.31, 8.62, 24.16], [4.2, -0.03, 24.59], [6.31, 2.03, 25.01], [4.2, 4.1, 25.41], [6.31, 6.16, 25.8], [4.2, 8.22, 26.22], [6.31, -0.44, 26.64], [4.2, 1.63, 27.08], [6.31, 3.69, 27.48], [4.2, 5.77, 27.84], [6.31, 7.83, 28.27], [4.2, -0.86, 28.72], [6.31, 1.18, 29.12], [4.2, 3.34, 29.56], [6.31, 5.41, 29.89], [4.2, 7.39, 30.36], [-2.6, 2.84, 16.47]]}, "notes_on_the_results": {"doubts": ["For the O interstitial, at the boundary: in r²SCAN, HSE06, DD-PBE0 and PBEsol, its highest point along [1-50] has an electron or hole that is spread over the host, so the defect's own charge there isn't the cell's, and its energy depends on the cell's size.", "For the O interstitial, at the boundary: the final single point at its highest point along [1-50] is magnetic, which lowers it by 0.07 eV in r²SCAN, and it wasn't relaxed in that state.", "For the O interstitial, at the boundary: its highest hop along [1-50] moves 3 atoms at once, by 7.1 Å in all, in a cell only 8.4 Å wide, so its barrier may depend on that width."]}, "run_times": ["search for forms and paths on the learned potential PET-MAD (293 atoms): 8,230 s on 16 vCPUs (AMD EPYC).", "r²SCAN relaxations of forms, paths and saddles in our DFT code, 90 runs (293 atoms): 118 to 10,426 s each on 16 vCPUs (AMD EPYC, AMD EPYC 9755, Intel Xeon, Intel Xeon 6975P-C, Intel Xeon Platinum 8259CL, Intel Xeon Platinum 8488C).", "search for forms and paths on the learned potential PET-MAD, 15 runs (129 to 293 atoms): 2 to 11,879 s each on 8 vCPUs (AMD EPYC, Intel Xeon).", "r²SCAN single point, with a search for lower electronic states, in our DFT code, 18 runs (293 atoms): 192 to 2,697 s each on 32 vCPUs (AMD EPYC, AMD EPYC 9755, Intel Xeon, Intel Xeon 6975P-C).", "r²SCAN single point, with a search for lower electronic states, in our DFT code (293 atoms): 82 s on one H100.", "HSE06 stresses of the perfect crystal, for its lattice, in our DFT code (2 atoms): 10 s on 16 vCPUs (Intel Xeon).", "HSE06 single point, with a search for lower electronic states, in our DFT code, 6 runs (293 atoms): 71 to 243 s each on one H100.", "r²SCAN electronic permittivity of the perfect crystal in our DFT code (2 atoms): 8 s on 16 vCPUs (Intel Xeon).", "DD-PBE0 stresses of the perfect crystal, for its lattice, in our DFT code (2 atoms): 11 s on 16 vCPUs (AMD EPYC).", "DD-PBE0 single point, with a search for lower electronic states, in our DFT code, 6 runs (293 atoms): 97 to 537 s each on one H100.", "PBEsol stresses of the perfect crystal, for its lattice, in our DFT code (2 atoms): 7 s on 16 vCPUs (Intel Xeon).", "PBEsol single point, with a search for lower electronic states, in our DFT code, 6 runs (293 atoms): 18 to 49 s each on one H100.", "r²SCAN single point, with a search for lower electronic states, in our DFT code (292 atoms): 18 s on one H200.", "HSE06 single point, with a search for lower electronic states, in our DFT code, 4 runs (128 to 292 atoms): 18 to 72 s each on one H200.", "DD-PBE0 single point, with a search for lower electronic states, in our DFT code, 4 runs (128 to 292 atoms): 20 to 91 s each on one H200.", "PBEsol single point, with a search for lower electronic states, in our DFT code (292 atoms): 17 s on one H200.", "r²SCAN band edges of the perfect crystal in our DFT code (2 atoms): 8 s on 16 vCPUs (Intel Xeon).", "HSE06 band edges of the perfect crystal in our DFT code (2 atoms): 7 s on 16 vCPUs (Intel Xeon).", "DD-PBE0 band edges of the perfect crystal in our DFT code (2 atoms): 8 s on 16 vCPUs (AMD EPYC).", "PBEsol band edges of the perfect crystal in our DFT code (2 atoms): 5 s on 16 vCPUs (Intel Xeon).", "r²SCAN relaxations of forms, paths and saddles in our DFT code, 9 runs (129 atoms): 114 to 2,712 s each on 8 vCPUs (AMD EPYC).", "r²SCAN single point, with a search for lower electronic states, in our DFT code, 3 runs (128 to 129 atoms): 201 to 267 s each on 8 vCPUs (AMD EPYC).", "PBEsol single point, with a search for lower electronic states, in our DFT code, 3 runs (128 to 129 atoms): 93 to 144 s each on 8 vCPUs (AMD EPYC, Intel Xeon)."]}